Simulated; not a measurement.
{"subject": "Segregation of F to the Σ3 (112)[1-10] symmetric tilt boundary of Ir (fcc)", "series": ["Guests at the Σ3 (112)[1-10] symmetric tilt boundary of Ir (fcc), in which the guest changes", "F at the grain boundaries of Ir (fcc), in which the boundary changes", "F at the Σ3 (112)[1-10] symmetric tilt boundary of fcc metals, in which the host changes"], "method": "Plane-wave PAW r²SCAN, at a cutoff of 570 eV, with no spin–orbit coupling, zero-point energy or entropy. The periodic cell has 128 sites and one guest for every 0.72 nm² of the boundary, 8.6 Å from its images. Its size is fixed, and its second boundary, whose atoms are held, is 12.8 Å away. The learned potential PET-MAD proposed forms at the boundary from 53 starts. r²SCAN relaxed 6 of those forms, mostly the likeliest to be lowest. The perfect crystal, in a cell of 108 sites, was searched likewise. The starts had the guest both on sites and in holes, and an atom that it replaces goes to the perfect crystal. A guest beside a vacancy wasn't tried, and a large one may lie lower there. Relaxations ran to 0.015 eV/Å, looser than the program's default, on 5 k-points with a Gaussian smearing of 0.25 eV. Each energy is a single point on 31 k-points, at a smearing of 0.15 eV, with a search for lower electronic states, extrapolated to no smearing. In those the program solves a few k-points and interpolates to the rest, which isn't its default, and the search's trials take a coarser mesh. The other cells' meshes are about as dense. The other methods are such single points on r²SCAN's lowest structures, scaled to their own volume of Ir: PBEsol (510 eV, lengths × 0.9959) and RPBE (510 eV, lengths × 1.011). Neighbours are an element's atoms up to 1.25 times as far as its nearest. A segregation energy is a form's energy less that of the guest's lowest form in the perfect crystal, so a negative one means that the boundary binds it. Whether the guest would dissolve or precipitate isn't tested.", "known_errors": "In our tests on 14 cases in metals, twice the area moved the lowest segregation energy by 0.04 eV on average (6% of the mean size, and at most 0.20 eV), and the change in the work of separation by 0.05 eV on average (5% of the mean size, and at most 0.39 eV). Harder searches on other potentials found a form over 0.05 eV lower, in the bulk or at the boundary, in none of 40 random cases, and on the faces in 1 of 40.", "lab_check": "This sort missed its lab check, of segregation energies in metals. Differences between guests' enthalpies in one metal were off by 0.43 eV, or 139% of their measured size. The median of three of our higher-energy boundaries stood for a polycrystal. Ours is the lowest site's energy at 0 K, while a measurement is made hot, and averages over many sites.", "clean_boundary": {"method": "r²SCAN", "crystal": "fcc", "sigma": 3, "disorientation_deg": 60.0, "energy_J_m2": 0.97, "excess_volume_A": 0.23, "work_of_separation_J_m2": 4.98, "roomiest_hole_radius_A": 2.07, "roomiest_hole_radius_in_the_bulk_A": 1.92, "repeat_in_coincidence_cells": 1, "found_by": "A search of 2,336 trials on interatomic potentials, ranked by the learned PET-MAD, varied the grains' slide, the boundary's number of atoms and its repeat, at the crystal's composition. r²SCAN relaxed the lowest candidates, and this is the lowest of those that ended soundly, or the simplest that ties with it."}, "in_the_perfect_crystal": [{"form": "in place of Ir", "r²SCAN": {"site_without_the_guest": {"neighbours": "12 Ir at a mean 2.72 Å", "Voronoi_volume_A3": 14.2}, "guest_off_that_site_A": 0.55, "guest_to_neighbours_A": {"Ir": [2.35, 2.35, 2.35, 2.79, 2.79, 2.79, 2.79, 2.79, 2.79]}, "guest_Voronoi_volume_A3": 14.2, "largest_move_of_the_host_A": 0.06, "guest_Bader_charge_e": -0.66}}], "at_the_boundary": [{"form": "in place of Ir, 1.1 Å from the plane (the roomiest site)", "such_places_per_nm2": 11.05, "r²SCAN": {"site_without_the_guest": {"neighbours": "11 Ir at a mean 2.73 Å", "Voronoi_volume_A3": 15.3}, "guest_off_that_site_A": 0.9, "guest_to_neighbours_A": {"Ir": [2.1, 2.15]}, "guest_Voronoi_volume_A3": 15.7, "largest_move_of_the_host_A": 0.05, "guest_Bader_charge_e": -0.64, "segregation_energy_eV": -1.45}}, {"form": "in place of Ir, 0.5 Å from the plane", "such_places_per_nm2": 11.05, "r²SCAN": {"site_without_the_guest": {"neighbours": "11 Ir at a mean 2.68 Å", "Voronoi_volume_A3": 14.3}, "guest_off_that_site_A": 0.84, "guest_to_neighbours_A": {"Ir": [2.08, 2.08]}, "guest_Voronoi_volume_A3": 14.7, "largest_move_of_the_host_A": 0.12, "guest_Bader_charge_e": -0.65, "segregation_energy_eV": -0.85}}, {"form": "in place of Ir, 0.5 Å from the plane", "such_places_per_nm2": 11.05, "r²SCAN": {"site_without_the_guest": {"neighbours": "10 Ir at a mean 2.69 Å", "Voronoi_volume_A3": 15.2}, "guest_off_that_site_A": 0.82, "guest_to_neighbours_A": {"Ir": [2.18, 2.3, 2.34]}, "guest_Voronoi_volume_A3": 15.5, "largest_move_of_the_host_A": 0.09, "guest_Bader_charge_e": -0.65, "segregation_energy_eV": -0.82}}, {"form": "in place of Ir, 3.7 Å from the plane", "such_places_per_nm2": 11.05, "r²SCAN": {"site_without_the_guest": {"neighbours": "12 Ir at a mean 2.72 Å", "Voronoi_volume_A3": 14.2}, "guest_off_that_site_A": 0.51, "guest_to_neighbours_A": {"Ir": [2.28, 2.39, 2.4, 2.77, 2.77, 2.8, 2.81, 2.83, 2.84]}, "guest_Voronoi_volume_A3": 14.2, "largest_move_of_the_host_A": 0.07, "guest_Bader_charge_e": -0.66, "segregation_energy_eV": -0.38}}, {"form": "interstitial, 0.5 Å from the plane", "such_places_per_nm2": 11.05, "r²SCAN": {"nearest_site_of_the_clean_cell_A": 1.57, "guest_to_neighbours_A": {"Ir": [1.95, 2.09, 2.13]}, "guest_Voronoi_volume_A3": 12.6, "largest_move_of_the_host_A": 0.38, "guest_Bader_charge_e": -0.66, "segregation_energy_eV": -0.27}}, {"form": "in place of Ir, 2.8 Å from the plane (the tightest site)", "such_places_per_nm2": 11.05, "r²SCAN": {"site_without_the_guest": {"neighbours": "12 Ir at a mean 2.71 Å", "Voronoi_volume_A3": 14.1}, "guest_off_that_site_A": 0.53, "guest_to_neighbours_A": {"Ir": [2.24, 2.38, 2.4, 2.73, 2.74, 2.78, 2.79]}, "guest_Voronoi_volume_A3": 14.0, "largest_move_of_the_host_A": 0.12, "guest_Bader_charge_e": -0.66, "segregation_energy_eV": 0.06}}], "lowest_form": {"segregation_energy_eV": {"r²SCAN": -1.45, "PBEsol": -1.34, "RPBE": -1.31}, "agreement": "The methods agree on the sign. In r²SCAN, PBEsol and RPBE the boundary binds the guest. They span 0.14 eV, or 10% of the largest."}, "cohesion": {"method": "The cell is parted at the weakest cut that was found for the clean boundary (others may be as weak) by 13 Å of vacuum, with a dipole correction, and relaxed. The change in the work of separation is the guest's energy on the faces less that in its lowest form at the boundary (Rice and Wang's measure), so a positive one strengthens it and a negative one embrittles it. This is ideal brittle parting, with no plasticity, and it matters only as far as the guest gathers there. r²SCAN relaxed 5 of the potential's forms on the faces.", "lab_check": "This sort passed its lab check, of the sign of a guest's effect on cohesion in metals. Most of those measurements are loose, and the size of the change is unchecked.", "with_the_guest_in_its_lowest_form_on_or_just_under_either_face": {"form": "added, 1.6 Å beyond the outermost plane of a face", "r²SCAN": {"guest_to_neighbours_A": {"Ir": [2.12, 2.12]}, "largest_move_of_the_host_A": 0.07, "guest_Bader_charge_e": -0.62, "change_in_work_function_eV": 0.34, "segregation_energy_eV": -5.02}, "change_in_work_of_separation_eV_per_guest": {"r²SCAN": -3.58, "PBEsol": -3.83, "RPBE": -3.59}, "at_this_coverage": {"r²SCAN": {"J_m2": -0.79, "percent_of_the_clean_work": -15.9}}, "agreement": "The methods agree on the sign. In r²SCAN, PBEsol and RPBE it lowers the work of separation of the boundary. They span 0.25 eV, or 7% of the largest."}, "with_the_guest_left_where_that_cut_finds_it": {"form": "1.8 Å beyond the outermost plane of a face, with one Ir site left empty 3.5 Å away", "r²SCAN": {"site_without_the_guest": {"neighbours": "10 Ir at a mean 2.72 Å"}, "guest_off_that_site_A": 3.53, "guest_to_neighbours_A": {"Ir": [1.9]}, "largest_move_of_the_host_A": 0.07, "guest_Bader_charge_e": -0.58, "change_in_work_function_eV": 0.47, "segregation_energy_eV": -3.22}, "change_in_work_of_separation_eV_per_guest": {"r²SCAN": -1.77, "PBEsol": -1.84, "RPBE": -2.07}, "at_this_coverage": {"r²SCAN": {"J_m2": -0.39, "percent_of_the_clean_work": -7.9}}, "agreement": "The methods agree on the sign. In r²SCAN, PBEsol and RPBE it lowers the work of this parting, which isn't the easiest. They span 0.30 eV, or 14% of the largest."}}, "structure": {"about": "The lowest form at the boundary, relaxed in r²SCAN, in Å, from the guest outwards. The boundary is normal to z.", "cell": [[5.438, 6.66, 0.0], [-5.438, 6.66, 0.0], [0.0, 0.0, 25.569]], "atoms": "F 0.00 0.00 0.00; Ir 0.00 2.03 0.56; Ir 0.00 -1.35 1.68; Ir -1.37 -2.50 -0.24; Ir 1.37 -2.50 -0.24; Ir -2.73 -0.23 -0.89; Ir 2.74 -0.24 -0.89; Ir -1.37 1.97 -1.74; Ir 1.37 1.98 -1.74; Ir -1.35 0.87 2.52; Ir 1.36 0.87 2.52; Ir -2.72 2.01 0.58; Ir -2.71 -1.30 1.66; Ir 2.72 2.01 0.58; Ir 2.71 -1.30 1.66; Ir -1.35 -0.26 -3.23; Ir 1.36 -0.26 -3.23; Ir 0.00 -2.44 -2.54; Ir -1.36 4.18 -0.23; Ir 1.36 4.18 -0.23; Ir 0.00 3.10 3.13; Ir -1.36 -1.37 3.98; Ir 1.37 -1.37 3.98; Ir -2.70 -2.45 -2.55; Ir 2.71 -2.45 -2.55; Ir 0.01 1.95 -4.06; Ir 0.00 -4.64 0.58; Ir 0.00 -3.55 3.13; Ir -4.07 0.86 2.51; Ir 4.08 0.86 2.51; Ir 0.00 0.86 4.83; Ir 0.00 4.19 -2.56; Ir -2.71 3.10 3.13; Ir 2.72 3.10 3.13; Ir 1.36 -4.70 -1.72; Ir -1.36 -4.70 -1.72; Ir -4.07 -0.25 -3.27; Ir 4.08 -0.25 -3.27; Ir -2.71 1.96 -4.08; Ir 2.72 1.96 -4.08; Ir 0.01 -0.25 -5.60; Ir 0.00 5.35 1.68; Ir -2.72 0.86 4.83; Ir 2.73 0.86 4.83; Ir -1.35 -2.48 -4.90; Ir 1.36 -2.48 -4.90; Ir -4.08 -1.36 3.97; Ir 4.08 -1.36 3.97; Ir 0.01 -4.69 -4.08; Ir -2.72 -0.25 -5.62; Ir 2.73 -0.25 -5.62; Ir -1.35 3.08 5.53; Ir 1.36 3.08 5.53; Ir 0.00 6.42 -0.88; Ir 0.00 -1.37 6.35; Ir -1.35 4.18 -4.90; Ir 1.37 4.18 -4.90; Ir -1.35 -3.58 5.53; Ir 1.36 -3.58 5.53; Ir -1.35 1.96 -6.43; Ir 1.36 1.96 -6.43; Ir -2.71 -1.37 6.35; Ir 2.72 -1.37 6.35; Ir -1.36 0.84 7.17; Ir 1.36 0.84 7.17; Ir 0.00 -5.80 4.83; Ir 0.01 -2.48 -7.25; Ir -1.35 -0.27 -7.95; Ir 1.36 -0.27 -7.95; Ir -1.35 -4.69 -6.44; Ir 1.36 -4.69 -6.43; Ir -2.71 -2.49 -7.25; Ir 2.72 -2.49 -7.25; Ir 0.00 5.29 6.35; Ir -4.07 0.84 7.17; Ir 4.08 0.84 7.17; Ir 0.01 4.17 -7.25; Ir 0.01 3.08 7.88; Ir 0.01 6.42 -5.61; Ir 0.01 -3.58 7.88; Ir -2.71 3.08 7.88; Ir 2.72 3.08 7.88; Ir -1.35 -1.37 8.70; Ir 1.36 -1.37 8.70; Ir -4.07 -0.27 -7.94; Ir 4.08 -0.27 -7.94; Ir 0.01 1.96 -8.81; Ir -2.71 1.96 -8.81; Ir 2.73 1.96 -8.81; Ir 0.01 0.84 9.52; Ir -4.07 -1.37 8.70; Ir 4.08 -1.37 8.70; Ir -2.71 0.84 9.52; Ir 2.72 0.84 9.52; Ir 0.01 -4.70 -8.81; Ir -1.35 -2.50 -9.64; Ir 1.37 -2.50 -9.64; Ir 0.01 -0.27 -10.27; Ir -1.35 4.16 -9.63; Ir 1.36 4.16 -9.63; Ir -2.71 -0.26 -10.27; Ir 2.73 -0.27 -10.27; Ir -1.35 3.06 10.22; Ir 1.37 3.06 10.22; Ir -1.35 -3.60 10.22; Ir 1.36 -3.60 10.22; Ir 0.01 -5.82 9.52; Ir 0.01 -1.37 11.08; Ir -1.35 1.90 -11.11; Ir 1.37 1.90 -11.11; Ir -2.71 -1.37 11.08; Ir 2.73 -1.37 11.08; Ir -1.35 0.83 11.91; Ir 1.37 0.83 11.91; Ir 0.01 6.39 -10.27; Ir -1.35 -4.76 -11.11; Ir 1.37 -4.76 -11.11; Ir 0.01 5.29 11.08; Ir -1.35 -1.43 -12.19; Ir 1.37 -1.43 -12.19; Ir -4.07 0.83 11.91; Ir 4.08 0.83 11.91; Ir 0.01 3.06 12.55; Ir -4.07 -1.43 -12.19; Ir 4.08 -1.43 -12.19; Ir 0.01 -3.60 12.55; Ir -2.71 3.06 12.55; Ir 2.73 3.07 12.55"}, "run_times": ["relaxations with the learned potential PET-MAD, which propose the guest's sites, 3 runs (108 to 128 atoms): 100 to 163 s each on 16 vCPUs (AMD EPYC, Intel Xeon).", "r²SCAN relaxation, 5 runs (108 to 109 atoms): 135 to 604 s each on 8 vCPUs (AMD EPYC).", "r²SCAN single point, with a search for lower electronic states, in the DFT code, 7 runs (108 to 129 atoms): 302 to 1,576 s each on 16 vCPUs (AMD EPYC, Intel Xeon).", "r²SCAN single point, with a search for lower electronic states, in the DFT code (108 atoms): 50 s on one H100.", "PBEsol stresses of the perfect crystal, for its lattice, in the DFT code (1 atoms): 5 s on 16 vCPUs (AMD EPYC).", "PBEsol single point, with a search for lower electronic states, in the DFT code, 7 runs (108 to 129 atoms): 22 to 35 s each on one H200.", "RPBE stresses of the perfect crystal, for its lattice, in the DFT code (1 atoms): 5 s on 16 vCPUs (AMD EPYC).", "RPBE single point, with a search for lower electronic states, in the DFT code, 6 runs (108 to 129 atoms): 25 to 41 s each on one H200.", "RPBE single point, with a search for lower electronic states, in the DFT code (108 atoms): 30 s on one H100.", "r²SCAN relaxation, 6 runs (128 to 129 atoms): 15 to 21 s each on one H200.", "r²SCAN relaxation, 9 runs (128 to 129 atoms): 187 to 507 s each on 16 vCPUs (AMD EPYC).", "r²SCAN single point, with a search for lower electronic states, in the DFT code, 5 runs (128 to 129 atoms): 47 to 84 s each on one H200."]}